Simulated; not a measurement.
{"subject": "Segregation of Zn to the Σ5 (310)[001] symmetric tilt boundary of Ir (fcc)", "series": ["Guests at the Σ5 (310)[001] symmetric tilt boundary of Ir (fcc), in which the guest changes", "Zn at the grain boundaries of Ir (fcc), in which the boundary changes", "Zn at the Σ5 (310)[001] symmetric tilt boundary of fcc metals, in which the host changes"], "method": "Plane-wave PAW r²SCAN, at a cutoff of 570 eV, with no spin–orbit coupling, zero-point energy or entropy. The periodic cell has 176 sites and one guest for every 0.94 nm² of the boundary, 9.8 Å from its images. Its size is fixed, and its second boundary, whose atoms are held, is 13.8 Å away. The learned potential PET-MAD proposed forms at the boundary from 21 starts. r²SCAN relaxed 6 of those forms, mostly the likeliest to be lowest. The perfect crystal, in a cell of 108 sites, was searched likewise. The starts had the guest both on sites and in holes, and an atom that it replaces goes to the perfect crystal. A guest beside a vacancy wasn't tried, and a large one may lie lower there. Relaxations ran to 0.015 eV/Å, looser than the program's default, on 4 k-points with a Gaussian smearing of 0.25 eV. Each energy is a single point on 23 k-points, at a smearing of 0.15 eV, with a search for lower electronic states, extrapolated to no smearing. In those the program solves a few k-points and interpolates to the rest, which isn't its default, and the search's trials take a coarser mesh. The other cells' meshes are about as dense. The other methods are such single points on r²SCAN's lowest structures, scaled to their own volume of Ir: PBEsol (330 eV, lengths × 0.9959) and RPBE (330 eV, lengths × 1.011). Neighbours are an element's atoms up to 1.25 times as far as its nearest. A segregation energy is a form's energy less that of the guest's lowest form in the perfect crystal, so a negative one means that the boundary binds it. Whether the guest would dissolve or precipitate isn't tested.", "known_errors": "In our tests on 14 cases in metals, twice the area moved the lowest segregation energy by 0.04 eV on average (6% of the mean size, and at most 0.20 eV), and the change in the work of separation by 0.05 eV on average (5% of the mean size, and at most 0.39 eV). Harder searches on other potentials found a form over 0.05 eV lower, in the bulk or at the boundary, in none of 40 random cases, and on the faces in 1 of 40.", "lab_check": "This sort missed its lab check, of segregation energies in metals. Differences between guests' enthalpies in one metal were off by 0.43 eV, or 139% of their measured size. The median of three of our higher-energy boundaries stood for a polycrystal. Ours is the lowest site's energy at 0 K, while a measurement is made hot, and averages over many sites.", "clean_boundary": {"method": "r²SCAN", "crystal": "fcc", "sigma": 5, "disorientation_deg": 36.87, "energy_J_m2": 1.66, "excess_volume_A": 0.41, "work_of_separation_J_m2": 5.01, "roomiest_hole_radius_A": 2.13, "roomiest_hole_radius_in_the_bulk_A": 1.92, "repeat_in_coincidence_cells": 1, "found_by": "A search of 1,660 trials on interatomic potentials, ranked by the learned PET-MAD, varied the grains' slide, the boundary's number of atoms and its repeat, at the crystal's composition. r²SCAN relaxed the lowest candidates, and this is the lowest of those that ended soundly, or the simplest that ties with it."}, "in_the_perfect_crystal": [{"form": "in place of Ir", "r²SCAN": {"site_without_the_guest": {"neighbours": "12 Ir at a mean 2.72 Å", "Voronoi_volume_A3": 14.2}, "guest_to_neighbours_A": {"Ir": [2.72, 2.72, 2.72, 2.72, 2.72, 2.72, 2.72, 2.72, 2.72, 2.72, 2.72, 2.72]}, "guest_Voronoi_volume_A3": 14.3, "largest_move_of_the_host_A": 0.02, "guest_Bader_charge_e": 0.7}}], "at_the_boundary": [{"form": "in place of Ir, 1.1 Å from the plane (the roomiest site)", "such_places_per_nm2": 8.56, "r²SCAN": {"site_without_the_guest": {"neighbours": "10 Ir at a mean 2.75 Å", "Voronoi_volume_A3": 16.6}, "guest_to_neighbours_A": {"Ir": [2.72, 2.72, 2.74, 2.75, 2.82, 2.82, 2.83, 2.83, 2.83, 2.88, 3.27]}, "guest_Voronoi_volume_A3": 17.0, "largest_move_of_the_host_A": 0.06, "guest_Bader_charge_e": 0.69, "segregation_energy_eV": -0.31}}, {"form": "in place of Ir, 1.8 Å from the plane", "such_places_per_nm2": 8.56, "r²SCAN": {"site_without_the_guest": {"neighbours": "10 Ir at a mean 2.67 Å", "Voronoi_volume_A3": 14.9}, "guest_to_neighbours_A": {"Ir": [2.48, 2.57, 2.63, 2.63, 2.65, 2.68, 2.74, 2.74, 2.78, 2.78]}, "guest_Voronoi_volume_A3": 14.9, "largest_move_of_the_host_A": 0.09, "guest_Bader_charge_e": 0.62, "segregation_energy_eV": -0.16}}, {"form": "in place of Ir, 0.6 Å from the plane", "such_places_per_nm2": 8.56, "r²SCAN": {"site_without_the_guest": {"neighbours": "9 Ir at a mean 2.68 Å", "Voronoi_volume_A3": 15.4}, "guest_to_neighbours_A": {"Ir": [2.48, 2.63, 2.63, 2.63, 2.71, 2.8, 2.8, 2.84, 2.84]}, "guest_Voronoi_volume_A3": 15.7, "largest_move_of_the_host_A": 0.05, "guest_Bader_charge_e": 0.56, "segregation_energy_eV": 0.0}}, {"form": "in place of Ir, 2.3 Å from the plane", "such_places_per_nm2": 8.56, "r²SCAN": {"site_without_the_guest": {"neighbours": "11 Ir at a mean 2.70 Å", "Voronoi_volume_A3": 14.8}, "guest_to_neighbours_A": {"Ir": [2.6, 2.6, 2.71, 2.71, 2.72, 2.72, 2.72, 2.77, 2.78, 2.78, 2.79]}, "guest_Voronoi_volume_A3": 15.0, "largest_move_of_the_host_A": 0.06, "guest_Bader_charge_e": 0.69, "segregation_energy_eV": 0.01}}, {"form": "in place of Ir, 2.9 Å from the plane", "such_places_per_nm2": 8.56, "r²SCAN": {"site_without_the_guest": {"neighbours": "12 Ir at a mean 2.71 Å", "Voronoi_volume_A3": 14.2}, "guest_to_neighbours_A": {"Ir": [2.68, 2.69, 2.71, 2.71, 2.71, 2.71, 2.71, 2.71, 2.72, 2.72, 2.76, 2.76]}, "guest_Voronoi_volume_A3": 14.2, "largest_move_of_the_host_A": 0.03, "guest_Bader_charge_e": 0.69, "segregation_energy_eV": 0.01}}, {"form": "in place of Ir, 3.5 Å from the plane (the tightest site)", "such_places_per_nm2": 8.56, "r²SCAN": {"site_without_the_guest": {"neighbours": "12 Ir at a mean 2.71 Å", "Voronoi_volume_A3": 14.1}, "guest_to_neighbours_A": {"Ir": [2.64, 2.64, 2.72, 2.72, 2.73, 2.74, 2.74, 2.75, 2.75, 2.75, 2.76, 2.77]}, "guest_Voronoi_volume_A3": 14.3, "largest_move_of_the_host_A": 0.08, "guest_Bader_charge_e": 0.72, "segregation_energy_eV": 0.04}}], "lowest_form": {"segregation_energy_eV": {"r²SCAN": -0.31, "PBEsol": -0.36, "RPBE": -0.38}, "agreement": "The methods agree on the sign. In r²SCAN, PBEsol and RPBE the boundary binds the guest. They span 0.07 eV, or 18% of the largest."}, "cohesion": {"method": "The cell is parted at the weakest cut that was found for the clean boundary (others may be as weak) by 13 Å of vacuum, with a dipole correction, and relaxed. The change in the work of separation is the guest's energy on the faces less that in its lowest form at the boundary (Rice and Wang's measure), so a positive one strengthens it and a negative one embrittles it. This is ideal brittle parting, with no plasticity, and it matters only as far as the guest gathers there. r²SCAN relaxed 4 of the potential's forms on the faces. Some places that would also draw an added Ir atom out of the perfect crystal aren't counted for an added guest.", "lab_check": "This sort passed its lab check, of the sign of a guest's effect on cohesion in metals. Most of those measurements are loose, and the size of the change is unchecked.", "with_the_guest_in_its_lowest_form_on_or_just_under_either_face": {"form": "in place of Ir, in the outermost plane of a face", "r²SCAN": {"site_without_the_guest": {"neighbours": "6 Ir at a mean 2.62 Å"}, "guest_to_neighbours_A": {"Ir": [2.6, 2.6, 2.66, 2.7, 2.72, 2.73]}, "largest_move_of_the_host_A": 0.04, "guest_Bader_charge_e": 0.51, "change_in_work_function_eV": -0.09, "segregation_energy_eV": -1.44}, "change_in_work_of_separation_eV_per_guest": {"r²SCAN": -1.13, "PBEsol": -1.25, "RPBE": -1.04}, "at_this_coverage": {"r²SCAN": {"J_m2": -0.19, "percent_of_the_clean_work": -3.9}}, "agreement": "The methods agree on the sign. In r²SCAN, PBEsol and RPBE it lowers the work of separation of the boundary. They span 0.21 eV, or 17% of the largest."}, "with_the_guest_left_where_that_cut_finds_it": {"form": "0.6 Å beyond the outermost plane of a face, with one Ir site left empty on the other face", "r²SCAN": {"site_without_the_guest": {"neighbours": "8 Ir at a mean 2.67 Å"}, "guest_to_neighbours_A": {"Ir": [2.62, 2.62, 2.64, 2.66, 2.72, 2.73]}, "largest_move_of_the_host_A": 0.12, "guest_Bader_charge_e": 0.46, "change_in_work_function_eV": -0.1, "segregation_energy_eV": -0.73}, "change_in_work_of_separation_eV_per_guest": {"r²SCAN": -0.42, "PBEsol": -0.36, "RPBE": -0.4}, "at_this_coverage": {"r²SCAN": {"J_m2": -0.07, "percent_of_the_clean_work": -1.4}}, "agreement": "The methods agree on the sign. In r²SCAN, PBEsol and RPBE it lowers the work of this parting, which isn't the easiest. They span 0.06 eV, or 14% of the largest."}}, "structure": {"about": "The lowest form at the boundary, relaxed in r²SCAN, in Å, from the guest outwards. The boundary is normal to z.", "cell": [[7.69, 6.079, 0.0], [-7.69, 6.079, 0.0], [0.0, 0.0, 27.56]], "atoms": "Zn 0.00 0.00 0.00; Ir -1.96 1.14 1.50; Ir 1.96 1.14 1.50; Ir -1.93 -1.92 0.33; Ir 1.93 -1.93 0.33; Ir 1.95 1.83 -0.89; Ir -1.96 1.83 -0.89; Ir 1.91 -0.62 -1.99; Ir 0.00 -2.44 -1.43; Ir -1.92 -0.62 -1.99; Ir 0.00 1.24 -2.59; Ir 0.00 0.65 3.20; Ir 1.92 -1.20 2.72; Ir -1.93 -1.20 2.72; Ir 0.00 -3.00 2.00; Ir 0.00 3.07 2.00; Ir 3.83 0.01 -0.18; Ir -3.84 0.01 -0.18; Ir 0.00 3.66 -1.39; Ir 0.00 -1.21 -3.82; Ir -1.93 4.17 0.33; Ir 1.93 4.17 0.33; Ir 3.84 -2.41 -1.40; Ir -3.84 -2.41 -1.40; Ir 1.92 -4.26 -0.90; Ir -1.92 -4.26 -0.90; Ir 0.00 -1.78 4.45; Ir -3.85 1.24 -2.63; Ir 3.85 1.24 -2.63; Ir 1.92 -3.02 -3.27; Ir -1.92 -3.02 -3.27; Ir -1.92 3.05 -3.27; Ir 1.92 3.05 -3.27; Ir 1.91 0.62 -4.43; Ir -1.92 0.62 -4.43; Ir 1.92 2.44 3.83; Ir -1.92 2.44 3.83; Ir -3.86 0.65 3.24; Ir 3.86 0.65 3.25; Ir 3.84 -3.00 2.02; Ir -3.84 -3.00 2.02; Ir -1.92 0.03 5.10; Ir 1.92 0.03 5.10; Ir 0.00 -4.86 -2.63; Ir -3.84 -1.21 -3.84; Ir 3.84 -1.21 -3.84; Ir 1.92 -3.63 3.83; Ir -1.92 -3.63 3.83; Ir 0.00 2.44 -5.07; Ir 0.00 1.84 5.67; Ir 0.00 -6.06 -0.17; Ir -5.77 1.14 1.51; Ir 5.77 1.14 1.51; Ir 5.77 -0.62 -2.00; Ir -5.77 -0.62 -2.00; Ir -3.84 -1.78 4.46; Ir 3.84 -1.78 4.46; Ir 0.00 4.29 4.46; Ir 0.00 4.87 -3.83; Ir 0.00 -3.65 -5.06; Ir 0.00 -0.01 -6.25; Ir -1.92 -1.80 -5.69; Ir 1.92 -1.80 -5.69; Ir 0.00 -5.43 3.24; Ir 5.77 -1.20 2.73; Ir -5.77 -1.20 2.73; Ir -3.84 2.43 -5.06; Ir 3.84 2.43 -5.06; Ir 0.00 -0.59 6.89; Ir 1.92 -2.41 6.28; Ir -1.92 -2.41 6.28; Ir 0.00 -4.24 5.68; Ir 3.84 1.84 5.67; Ir -3.84 1.84 5.68; Ir 5.77 0.62 -4.45; Ir -5.77 0.62 -4.45; Ir -3.84 0.00 -6.26; Ir 3.84 0.00 -6.26; Ir -1.93 4.28 -5.68; Ir 1.93 4.28 -5.68; Ir -1.92 1.84 -6.88; Ir 1.92 1.84 -6.89; Ir -1.92 3.67 6.28; Ir 1.92 3.67 6.28; Ir -5.77 0.03 5.11; Ir 5.77 0.03 5.11; Ir -1.92 1.25 7.52; Ir 1.92 1.25 7.52; Ir 0.00 -2.43 -7.50; Ir -3.84 -0.59 6.90; Ir 3.84 -0.59 6.90; Ir -1.92 -4.24 -6.88; Ir 1.92 -4.24 -6.88; Ir 0.00 3.65 -7.49; Ir -1.92 -0.59 -8.11; Ir 1.92 -0.59 -8.11; Ir 0.00 -3.04 8.09; Ir 0.00 3.04 8.09; Ir 0.00 6.07 -6.26; Ir 0.00 1.22 -8.67; Ir -3.84 -2.43 -7.50; Ir 3.85 -2.43 -7.50; Ir 0.00 5.49 6.90; Ir -1.92 -1.19 8.72; Ir 1.92 -1.19 8.72; Ir 0.00 0.62 9.34; Ir -3.84 -3.04 8.09; Ir 3.85 -3.04 8.09; Ir -5.77 1.25 7.52; Ir 5.77 1.25 7.52; Ir -3.84 1.22 -8.67; Ir 3.85 1.22 -8.67; Ir 0.00 -4.86 -8.67; Ir -5.77 -0.60 -8.10; Ir 5.77 -0.60 -8.10; Ir -1.92 3.03 -9.32; Ir 1.93 3.03 -9.32; Ir -1.92 -3.05 -9.32; Ir 1.92 -3.05 -9.32; Ir 0.00 -1.20 -9.95; Ir -3.84 0.62 9.34; Ir 3.85 0.62 9.34; Ir -1.92 2.45 9.94; Ir 1.93 2.45 9.94; Ir -5.76 -1.19 8.72; Ir 5.77 -1.19 8.72; Ir 0.00 -1.82 10.51; Ir -3.84 -1.19 -9.95; Ir 3.85 -1.20 -9.95; Ir -1.92 0.60 -10.55; Ir 1.93 0.60 -10.55; Ir -1.92 -3.63 9.94; Ir 1.92 -3.63 9.94; Ir 0.00 -5.46 9.34; Ir 0.00 4.88 -9.94; Ir 0.00 2.45 -11.05; Ir -1.92 -0.01 11.16; Ir 1.92 -0.01 11.16; Ir -3.84 -1.82 10.51; Ir 3.85 -1.82 10.51; Ir 0.00 4.26 10.51; Ir 0.00 -3.63 -11.05; Ir 0.00 1.85 11.78; Ir -3.84 2.45 -11.05; Ir 3.85 2.45 -11.05; Ir -5.76 0.60 -10.54; Ir 5.77 0.60 -10.54; Ir -1.92 -1.82 -11.77; Ir 1.93 -1.82 -11.77; Ir 0.00 0.11 -12.27; Ir 0.00 -4.23 11.79; Ir -3.84 1.85 11.78; Ir 3.85 1.85 11.78; Ir -5.77 -0.01 11.16; Ir 5.77 -0.01 11.16; Ir -1.92 4.26 -11.77; Ir 1.93 4.26 -11.77; Ir -1.92 -2.44 12.38; Ir 1.93 -2.44 12.38; Ir -3.84 0.11 -12.27; Ir 3.85 0.11 -12.27; Ir 0.00 -0.59 12.89; Ir -1.92 3.64 12.38; Ir 1.93 3.64 12.38; Ir -3.84 -0.59 12.89; Ir 3.85 -0.59 12.89; Ir 0.00 -5.97 -12.27; Ir 0.00 -2.93 -13.45; Ir -1.92 1.22 13.61; Ir 1.93 1.22 13.61; Ir 0.00 3.15 -13.45; Ir 0.00 5.49 12.89; Ir -3.84 -2.93 -13.45; Ir 3.85 -2.93 -13.45; Ir -5.76 1.22 13.61; Ir 5.77 1.22 13.61"}, "run_times": ["relaxations with the learned potential PET-MAD, which propose the guest's sites, 3 runs (108 to 176 atoms): 73 to 413 s each on 16 vCPUs (AMD EPYC, Intel Xeon).", "r²SCAN relaxation, 3 runs (108 to 109 atoms): 135 to 314 s each on 8 vCPUs (AMD EPYC).", "r²SCAN single point, with a search for lower electronic states, in the DFT code (108 atoms): 302 s on 16 vCPUs (AMD EPYC).", "r²SCAN single point, with a search for lower electronic states, in the DFT code, 3 runs (108 to 176 atoms): 38 to 105 s each on one H200.", "PBEsol stresses of the perfect crystal, for its lattice, in the DFT code (1 atoms): 5 s on 16 vCPUs (AMD EPYC).", "PBEsol single point, with a search for lower electronic states, in the DFT code, 2 runs (108 atoms): 139 to 242 s each on 8 vCPUs (AMD EPYC).", "RPBE stresses of the perfect crystal, for its lattice, in the DFT code (1 atoms): 5 s on 16 vCPUs (AMD EPYC).", "RPBE single point, with a search for lower electronic states, in the DFT code, 2 runs (108 atoms): 145 to 286 s each on 8 vCPUs (AMD EPYC).", "r²SCAN relaxation, 3 runs (176 atoms): 16 to 27 s each on one H100.", "r²SCAN relaxation, 7 runs (176 atoms): 323 to 688 s each on 16 vCPUs (AMD EPYC, AMD EPYC 9755, Intel Xeon 6975P-C, Intel Xeon Platinum 8488C).", "r²SCAN single point, with a search for lower electronic states, in the DFT code, 6 runs (176 atoms): 834 to 1,269 s each on 32 vCPUs (AMD EPYC).", "PBEsol single point, with a search for lower electronic states, in the DFT code, 2 runs (176 atoms): 856 to 1,422 s each on 16 vCPUs (AMD EPYC, Intel Xeon Platinum 8488C).", "PBEsol single point, with a search for lower electronic states, in the DFT code (176 atoms): 29 s on one H200.", "RPBE single point, with a search for lower electronic states, in the DFT code, 2 runs (176 atoms): 873 to 926 s each on 16 vCPUs (AMD EPYC, Intel Xeon).", "RPBE single point, with a search for lower electronic states, in the DFT code (176 atoms): 31 s on one H200.", "r²SCAN relaxation (176 atoms): 18 s on one H200.", "r²SCAN relaxation, 4 runs (176 to 177 atoms): 348 to 670 s each on 32 vCPUs (AMD EPYC, Intel Xeon).", "r²SCAN single point, with a search for lower electronic states, in the DFT code, 2 runs (176 atoms): 121 to 131 s each on one H100.", "PBEsol single point, with a search for lower electronic states, in the DFT code, 2 runs (176 atoms): 37 to 39 s each on one H100.", "RPBE single point, with a search for lower electronic states, in the DFT code, 2 runs (176 atoms): 37 to 43 s each on one H100."]}